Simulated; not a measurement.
{"formula": "MnTeBr", "space_group": "Pmmn", "property": "magnetic ground state among collinear orders", "method": {"name": "r²SCAN+rVV10", "program": "dft", "known_error": "On oxides and halides that come out as metals without a U in our tests, it told rightly whether a magnet has a net moment or is an antiferromagnet in 25 of 44, and gave moments to 32 of 38 that have no magnetic order. Its competing phases and elements may have used any of our builds. Put on one zero, their energies agreed within 0.13 meV per atom in nine of ten, but about one magnetic run in fifty ended in another state."}, "notes": ["The moments are spins alone, and a site's is that within a sphere whose radius is about 0.4 of its atom's shortest bond.", "The values with spin–orbit coupling rest on a further run, with no atom moved and the spins started along c. All the others leave it out.", "The polarisation is averaged over about 0.1 eV.", "Moments that are too large can reverse the polarisation's sign, as they do in iron.", "In our tests, without rVV10, r²SCAN made most magnetic metals' net moments too large, a few by over half. A weak moment can be several times too large, and even a large one may not be real.", "Without a U, r²SCAN+rVV10 can turn an insulating oxide or halide with moments into a metal.", "r²SCAN's large moments on Mn made several metals' volumes over 5% too large in our tests."], "caution": "Some of these results are doubtful; see the notes after them.", "structure": {"origin_choice": 2, "cell": {"a": 3.696, "b": 5.673, "c": 7.653}, "sites": [["Mn", "2a", 0.25, 0.25, 0.158], ["Te", "2b", 0.25, 0.75, 0.112], ["Br", "2b", 0.25, 0.75, 0.6152]], "relaxed_in": "r²SCAN+rVV10", "starting_structure": "a guess, made by putting other elements into a structure that a learned potential had relaxed, and scaling its cell"}, "values": {"magnetic_order": "ferromagnetic", "kind_of_order_is_decided_in_this_method": true, "net_moment_μB_per_formula_unit": 4.05, "magnetisation_T": 0.59, "site_moments_μB": {"Mn": 4.03, "Te": -0.21, "Br": 0.03}, "spin_polarisation_at_fermi_level_percent": 87, "with_spin_orbit": {"sizes_of_spin_moments_μB": {"Mn": 4.03, "Te": 0.2}, "net_spin_moment_μB_per_formula_unit": 4.06}, "without_it_on_the_same_k_points": {"sizes_of_spin_moments_μB": {"Mn": 4.03, "Te": 0.2}, "net_spin_moment_μB_per_formula_unit": 4.05}, "list_of_orders": [{"order": "parallel spins", "energy_meV_per_magnetic_atom": 0}, {"order": "spins opposed in none of the Mn–Mn pairs at 3.71 Å, none at 4.14 Å, none at 5.66 Å and all at 6.23 Å", "energy_meV_per_magnetic_atom": 26}, {"order": "spins opposed in all of the Mn–Mn pairs at 3.71 Å, half at 4.14 Å, none at 5.66 Å and half at 6.23 Å", "energy_meV_per_magnetic_atom": 26}, {"order": "spins opposed in half of the Mn–Mn pairs at 3.71 Å, 1/4 at 4.14 Å, none at 5.66 Å and 1/4 at 6.23 Å", "energy_meV_per_magnetic_atom": 41}, {"order": "spins opposed in all of the Mn–Mn pairs at 3.71 Å, half at 4.14 Å, all at 5.66 Å and half at 6.23 Å", "energy_meV_per_magnetic_atom": 87}]}, "ground_state": {"method": "r²SCAN+rVV10", "program": "dft", "energy_above_hull_meV_per_atom": 105}, "notes_on_the_results": {"notes": ["By their coarse meshes of k-points, the list's energies can be several meV off.", "The crystal's relaxation moved far from the starting structure.", "The pairs that Te bridges at over 140° are Mn–Te–Mn at 5.67 Å (166°).", "This is the lowest state found from 14 collinear starts. The list's distances and energies, per Mn, are from rougher runs with fewer k-points, on the structure relaxed from parallel spins. With the two compared states relaxed and with the full k-points, the best other state (spins opposed in all of the pairs at 3.71 Å, half at 4.14 Å, none at 5.66 Å and half at 6.23 Å) lies 6.8 meV per Mn higher. The list leaves out further states, from +44 up.", "The best other state, which lay at +26 meV per Mn in the rougher runs, has relaxed into a structure that differs from the ground state's by a strain of up to 2.7% and shifts of up to 0.03 Å. A start with parallel spins that is relaxed from there reaches no clearly lower form.", "It isn't a half-metal: the minority spin has a gap of 0.79 eV, but the Fermi level lies 0.25 eV below it."]}}